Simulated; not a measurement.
{"series": "Thermal ALD on W(110) from WF6", "what_changes": "the co-reactant", "about": "These values are gathered from the members' own records, and the series may have further members that aren't given here. A pair of members is compared in the methods that have both. The methods disagree on it if two put it in opposite orders, each by more than any stated margin, and it's otherwise too close to tell if one is within that margin. Signs are counted likewise. A percentage is null where the mean size is within the margin. Agreement between methods doesn't show that they're right.", "quantities": [{"quantity": "the lowest temperature at which the film grows, limited or not, in K", "methods_and_checks": ["Our own mean-field simulations of thermal ALD on one face of the film, every 25 °C from 50 to 650 °C, with rate constants from plane-wave DFT: rev-vdW-DF2's structures and vibrations, and each functional's single points. Doses are 10 Pa of the precursor for 2 s and 100 Pa of each co-reactant for 10 s. optB88-vdW is close kin to rev-vdW-DF2, and RPBE has no dispersion, which can give a molecule a false barrier to landing. The model has only the film's own surface and buries free carbon only where a quantity says so, so it can miss the decomposition that ends a real window. It assumes that by-products never return, so that an uphill cycle can run, that a dose of Si or B limits itself, and that just one layer of a compound film can react in a cycle, and mixes freely. It also assumes that H and a co-reactant's own species don't crowd the precursor's, though in DFT's layers they do. Many windows rest on that, so a note gives rev-vdW-DF2's value with shared crowding where it differs. Each cycle has its own list of steps, whose choice can change a carbon-bearing precursor's growth hundreds of times, and decide whether there is any. A full layer can jam, since a step's products need their whole size in it, which can give a false lack of growth. Growth can be very sensitive to those sizes: making one residue 7% smaller cut one cycle's a hundredfold, and giving fragments that differ only in H their own sizes, in place of one, moved some onsets by over 200 K, in several functionals alike. Growth counts as the film's where it's near its composition, the precursor doesn't go on depositing with its residues, and no one foreign solid stays favoured, with over one atom a nm² of its foreign elements on the face, through all the doses (in unlimited growth, the precursor's) of the last cycle, or of most of the last ones where they swing. One usually is after some dose, so a real film may be impure. Growth doesn't count as self-limited where a longer dose of the precursor, or of a co-reactant with Al or Zn, was found to raise the deposit steeply, to several layers. All four functionals put every checked deposition from a halide, a carbonyl or RuO4 too far uphill, by about half of its enthalpy's mean size, so a lack of growth, or etching, may be false even where they agree. This model missed our pass mark against published processes (70% of each outcome right, and temperatures within 50 K, better than guessing their median and 75% in order). So did an earlier version, whose cases guided its changes. It ran at its own doses, on flat faces, and is fitted to no case, but wasn't built blind to any. Growth counted, self-limited or not, at any temperature that the paper tried, unless one foreign solid stayed favoured. The figures are rev-vdW-DF2's. Its new cases are too few for a pass. Of 6 processes that grew the metal, it grew it in 3, but all of those are just old cases with one more dose. In 6 that grew an oxide or a nitride, it grew no metal, but nothing else either. For 7 precursors, its temperatures of decomposition were a mean 219 K from the published ones (42% of the absolute temperature; +162 K with its sign), or 120 K (23%; +40 K) if their carbon can become graphite, against 85 K for guessing their median. Many of the published ones are only upper bounds, and one is disputed. On the old cases, which are no test of the changes, it grew the metal in 19 of the 24 that did (RPBE in 4, and rev-vdW-DF2 in 2 if every adsorbate crowds every other), and wrongly in 3 of the 11 that didn't. It was off by 78 K (16%; +58 K) in 18 lowest reported temperatures of growth, against 47 K for guessing, and by 267 K (50%; +255 K) in 8 of decomposition, or 126 K (24%; +37 K) with graphite, against 86 K. Temperatures outside 50 to 650 °C count as those ends, and without graphite 9 of the 15 precursors didn't decompose below 650 °C. Most of the processes that grew the metal burn the ligands of Ru, Rh or Ir, and none confirms the model's growth from a chloride, or of a silicide or an aluminide. The model also missed our pass mark on published processes for Co, Cu, Ni, Pt, W and four nitrides, with no silicide or aluminide among them. They were listed beforehand, but the model was then changed after runs on closely related cycles, and a few weren't calculated. In rev-vdW-DF2 it grew the metal in 13 of 15 that did (7 if every adsorbate crowds every other, and 4 in RPBE), though two of those were only a Cu precursor's own decomposition. The count stayed at 13 until more of nitrogen's steps were added, which made it 14, but that came after these results had been seen, so the gain is no test. It grew the metal in just 2 of 12 more that had been set aside as poorer tests. It grew a conducting nitride in 2 of 10 that did, and only from 450 °C. Of 28 that gave an oxide, another nitride or nothing, it wrongly grew the conductor in 11 (4 with that crowding), and nothing in 14. With O₂ or O₃ as the only co-reactant, all 12 processes of Co, Cu, Ni and W really gave oxides, but it gave the metal in 7. It was off by a mean 122 K (23% of the absolute temperature; +89 K with its sign) in 11 lowest reported temperatures of growth, most of all on the nitrides, against 79 K for guessing their median. In 11 temperatures of decomposition, many only bounds and none on Cu or Ni, it was off by 264 K (51%; +264 K), or 135 K (26%; +84 K) with graphite, against 66 K. Those figures count as 650 °C the 2 that didn't grow below that, and the 7 that didn't decompose (1 with graphite)."], "members": [{"member": "(CH3)2NNH2", "note": "None up to 923 K in rev-vdW-DF2, r²SCAN+rVV10, optB88-vdW and RPBE."}, {"member": "(CH3)3CNH2", "note": "None up to 923 K in rev-vdW-DF2, r²SCAN+rVV10, optB88-vdW and RPBE. Up to 400 °C the film is etched as WF5 in only some functionals (350 to 400 °C in RPBE), so that may be their error."}, {"member": "Al(CH3)3", "note": "None up to 923 K in rev-vdW-DF2, r²SCAN+rVV10, optB88-vdW and RPBE."}, {"member": "AlH3(N(CH3)3)", "note": "None up to 923 K in rev-vdW-DF2, r²SCAN+rVV10, optB88-vdW and RPBE. The cycles already deposit from 323 K in rev-vdW-DF2 (solid AlF3), 398 K in r²SCAN+rVV10 (solid AlF3), 323 K in optB88-vdW (solid AlF3) and 373 K in RPBE (solid AlF3), and only the favouring of that solid keeps this from counting. How much of it would form wasn't calculated. No calculated solid limits how fast AlHF2 can leave, so that volatility is assumed. AlF or AlF3 leaves as fast as its vapour pressure in the model allows at 275 to 325 and 400 °C in rev-vdW-DF2; 425 to 650 °C in r²SCAN+rVV10; 250 to 375 and 425 to 525 °C in optB88-vdW; 175 to 250 °C in RPBE. That rate is an upper bound, and the pressure can be several powers of ten off, so any etching, onset or end of growth there is unsure. At 275 to 300 °C in rev-vdW-DF2; 275 to 300 °C in optB88-vdW; 175 to 200 °C in RPBE the cycles don't settle, but swing, and their mean is given. Such swings need the model's uniform layer, and may not be real."}, {"member": "B2H6", "note": "With shared crowding, none. The cycles already deposit from 423 K in rev-vdW-DF2 (solid WB), 448 K in r²SCAN+rVV10 (solid WB), 423 K in optB88-vdW (solid WB) and 423 K in RPBE (solid WB), and only the favouring of that solid keeps this from counting. How much of it would form wasn't calculated. At 350 °C rev-vdW-DF2 favours solid B after B2H6, by 2.73 eV an atom. The model keeps such atoms on top, for another dose to remove, so a real film may be less pure, or that solid.", "rev-vdW-DF2": 548.0, "r²SCAN+rVV10": 573.0, "optB88-vdW": 523.0, "RPBE": 523.0}, {"member": "CH3CH(CH3)OH", "note": "None up to 923 K in rev-vdW-DF2, r²SCAN+rVV10, optB88-vdW and RPBE. Up to 400 °C the film is etched as WF5 in only some functionals (350 to 400 °C in RPBE), so that may be their error."}, {"member": "CH3CH2I and then H2", "note": "None up to 923 K in rev-vdW-DF2, r²SCAN+rVV10, optB88-vdW and RPBE."}, {"member": "CH3CH2OH", "note": "None up to 923 K in rev-vdW-DF2, r²SCAN+rVV10, optB88-vdW and RPBE."}, {"member": "CH3OH", "note": "None up to 923 K in rev-vdW-DF2, r²SCAN+rVV10, optB88-vdW and RPBE. The cycles already deposit from 923 K in rev-vdW-DF2 (solid WC), and only the favouring of that solid keeps this from counting. How much of it would form wasn't calculated."}, {"member": "H2", "rev-vdW-DF2": 498.0, "r²SCAN+rVV10": 548.0, "optB88-vdW": 523.0, "RPBE": 473.0}, {"member": "H2O", "note": "None up to 923 K in rev-vdW-DF2, r²SCAN+rVV10, optB88-vdW and RPBE. Near or below the simulated amounts of O*, DFT's layers rebuild the face or react, so their saturation is unsure, and a real face may go on reacting."}, {"member": "HCHO", "note": "None up to 923 K in rev-vdW-DF2, r²SCAN+rVV10, optB88-vdW and RPBE. Near or below the simulated amounts of O*, DFT's layers rebuild the face or react, so their saturation is unsure, and a real face may go on reacting."}, {"member": "HCOOH", "note": "None up to 923 K in rev-vdW-DF2, r²SCAN+rVV10, optB88-vdW and RPBE. Near or below the simulated amounts of O*, DFT's layers rebuild the face or react, so their saturation is unsure, and a real face may go on reacting."}, {"member": "HI and then H2", "note": "With shared crowding, 748 K.", "rev-vdW-DF2": 498.0, "r²SCAN+rVV10": 548.0, "optB88-vdW": 498.0, "RPBE": 473.0}, {"member": "N2H4", "note": "None up to 923 K in RPBE. With shared crowding, 698 K. At 375 °C rev-vdW-DF2 favours solid W2N after N2H4, by 0.07 eV an atom. The model keeps such atoms on top, for another dose to remove, so a real film may be less pure, or that solid. Up to 400 °C the film is etched as WF5 in only some functionals (350 to 400 °C in RPBE), so that may be their error. Near or below the simulated amounts of NH* and N*, DFT's layers rebuild the face or react, so their saturation is unsure, and a real face may go on reacting.", "rev-vdW-DF2": 623.0, "r²SCAN+rVV10": 673.0, "optB88-vdW": 648.0}, {"member": "NH3", "note": "None up to 923 K in RPBE. With shared crowding, 698 K. At 375 °C rev-vdW-DF2 favours solid W2N after NH3, by 0.04 eV an atom. The model keeps such atoms on top, for another dose to remove, so a real film may be less pure, or that solid. Up to 400 °C the film is etched as WF5 in only some functionals (350 to 400 °C in RPBE), so that may be their error. Near or below the simulated amounts of NH* and N*, DFT's layers rebuild the face or react, so their saturation is unsure, and a real face may go on reacting.", "rev-vdW-DF2": 623.0, "r²SCAN+rVV10": 673.0, "optB88-vdW": 673.0}, {"member": "NH3 and then H2", "note": "With shared crowding, 673 K. At 325 °C rev-vdW-DF2 favours solid W2N after NH3, by 0.07 eV an atom. The model keeps such atoms on top, for another dose to remove, so a real film may be less pure, or that solid. Near or below the simulated amounts of NH* and N*, DFT's layers rebuild the face or react, so their saturation is unsure, and a real face may go on reacting.", "rev-vdW-DF2": 498.0, "r²SCAN+rVV10": 548.0, "optB88-vdW": 523.0, "RPBE": 473.0}, {"member": "Si2H6", "note": "With shared crowding, none. The cycles already deposit from 348 K in rev-vdW-DF2 (solid WSi2), 398 K in r²SCAN+rVV10 (solid WSi2), 348 K in optB88-vdW (solid WSi2) and 373 K in RPBE (solid WSi2), and only the favouring of that solid keeps this from counting. How much of it would form wasn't calculated. At 275 °C rev-vdW-DF2 favours solid WSi2 after Si2H6, by 0.56 eV an atom. The model keeps such atoms on top, for another dose to remove, so a real film may be less pure, or that solid. ", "rev-vdW-DF2": 398.0, "r²SCAN+rVV10": 448.0, "optB88-vdW": 398.0, "RPBE": 423.0}, {"member": "SiH(CH3)3", "note": "None up to 923 K in rev-vdW-DF2, r²SCAN+rVV10, optB88-vdW and RPBE."}, {"member": "SiH4", "note": "With shared crowding, none. The cycles already deposit from 348 K in rev-vdW-DF2 (solid WSi2), 373 K in r²SCAN+rVV10 (solid WSi2), 323 K in optB88-vdW (solid WSi2) and 373 K in RPBE (solid WSi2), and only the favouring of that solid keeps this from counting. How much of it would form wasn't calculated. At 275 °C rev-vdW-DF2 favours solid WSi2 after SiH4, by 0.74 eV an atom. The model keeps such atoms on top, for another dose to remove, so a real film may be less pure, or that solid. ", "rev-vdW-DF2": 398.0, "r²SCAN+rVV10": 473.0, "optB88-vdW": 398.0, "RPBE": 423.0}, {"member": "Zn(C2H5)2", "note": "None up to 923 K in rev-vdW-DF2, r²SCAN+rVV10, optB88-vdW and RPBE. Zn leaves as fast as its vapour pressure in the model allows at 50 °C in rev-vdW-DF2; 200 °C in r²SCAN+rVV10. That rate is an upper bound, and the pressure can be several powers of ten off, so any etching, onset or end of growth there is unsure."}, {"member": "chd", "note": "None up to 923 K in rev-vdW-DF2, r²SCAN+rVV10, optB88-vdW and RPBE. Up to 400 °C the film is etched as WF5 in only some functionals (375 to 400 °C in RPBE), so that may be their error."}], "agreement": {"margin": 25.0, "all methods but RPBE": {"on_each_member's_sign": {"agree": 8, "disagree": 0}, "on_each_pair's_order": {"agree": 20, "disagree": 0, "too_close_to_tell": 8}}, "all methods": {"on_each_member's_sign": {"agree": 8, "disagree": 0}, "on_each_pair's_order": {"agree": 20, "disagree": 0, "too_close_to_tell": 8}}, "r²SCAN+rVV10 against rev-vdW-DF2": {"on_each_member's_sign": {"agree": 8, "disagree": 0}, "on_each_pair's_order": {"agree": 20, "disagree": 0, "too_close_to_tell": 8}, "mean_difference": 50.0, "mean_absolute_difference_as_percent_of_the_mean_size": 9.8, "mean_absolute_difference_in_changes_between_members_as_percent_of_their_mean_size": 12.3}, "optB88-vdW against rev-vdW-DF2": {"on_each_member's_sign": {"agree": 8, "disagree": 0}, "on_each_pair's_order": {"agree": 20, "disagree": 0, "too_close_to_tell": 8}, "mean_difference": 12.5, "mean_absolute_difference_as_percent_of_the_mean_size": 3.7, "mean_absolute_difference_in_changes_between_members_as_percent_of_their_mean_size": 26.3}, "RPBE against rev-vdW-DF2": {"on_each_member's_sign": {"agree": 6, "disagree": 0}, "on_each_pair's_order": {"agree": 11, "disagree": 0, "too_close_to_tell": 4}, "mean_difference": -8.33, "mean_absolute_difference_as_percent_of_the_mean_size": 5.3, "mean_absolute_difference_in_changes_between_members_as_percent_of_their_mean_size": 38.1}}}, {"quantity": "the width of the film's window of self-limited growth up to 400 °C, in K (25 for each temperature in it)", "methods_and_checks": ["Our own mean-field simulations of thermal ALD on one face of the film, every 25 °C from 50 to 650 °C, with rate constants from plane-wave DFT: rev-vdW-DF2's structures and vibrations, and each functional's single points. Doses are 10 Pa of the precursor for 2 s and 100 Pa of each co-reactant for 10 s. optB88-vdW is close kin to rev-vdW-DF2, and RPBE has no dispersion, which can give a molecule a false barrier to landing. The model has only the film's own surface and buries free carbon only where a quantity says so, so it can miss the decomposition that ends a real window. It assumes that by-products never return, so that an uphill cycle can run, that a dose of Si or B limits itself, and that just one layer of a compound film can react in a cycle, and mixes freely. It also assumes that H and a co-reactant's own species don't crowd the precursor's, though in DFT's layers they do. Many windows rest on that, so a note gives rev-vdW-DF2's value with shared crowding where it differs. Each cycle has its own list of steps, whose choice can change a carbon-bearing precursor's growth hundreds of times, and decide whether there is any. A full layer can jam, since a step's products need their whole size in it, which can give a false lack of growth. Growth can be very sensitive to those sizes: making one residue 7% smaller cut one cycle's a hundredfold, and giving fragments that differ only in H their own sizes, in place of one, moved some onsets by over 200 K, in several functionals alike. Growth counts as the film's where it's near its composition, the precursor doesn't go on depositing with its residues, and no one foreign solid stays favoured, with over one atom a nm² of its foreign elements on the face, through all the doses (in unlimited growth, the precursor's) of the last cycle, or of most of the last ones where they swing. One usually is after some dose, so a real film may be impure. Growth doesn't count as self-limited where a longer dose of the precursor, or of a co-reactant with Al or Zn, was found to raise the deposit steeply, to several layers. All four functionals put every checked deposition from a halide, a carbonyl or RuO4 too far uphill, by about half of its enthalpy's mean size, so a lack of growth, or etching, may be false even where they agree. This model missed our pass mark against published processes (70% of each outcome right, and temperatures within 50 K, better than guessing their median and 75% in order). So did an earlier version, whose cases guided its changes. It ran at its own doses, on flat faces, and is fitted to no case, but wasn't built blind to any. Growth counted, self-limited or not, at any temperature that the paper tried, unless one foreign solid stayed favoured. The figures are rev-vdW-DF2's. Its new cases are too few for a pass. Of 6 processes that grew the metal, it grew it in 3, but all of those are just old cases with one more dose. In 6 that grew an oxide or a nitride, it grew no metal, but nothing else either. For 7 precursors, its temperatures of decomposition were a mean 219 K from the published ones (42% of the absolute temperature; +162 K with its sign), or 120 K (23%; +40 K) if their carbon can become graphite, against 85 K for guessing their median. Many of the published ones are only upper bounds, and one is disputed. On the old cases, which are no test of the changes, it grew the metal in 19 of the 24 that did (RPBE in 4, and rev-vdW-DF2 in 2 if every adsorbate crowds every other), and wrongly in 3 of the 11 that didn't. It was off by 78 K (16%; +58 K) in 18 lowest reported temperatures of growth, against 47 K for guessing, and by 267 K (50%; +255 K) in 8 of decomposition, or 126 K (24%; +37 K) with graphite, against 86 K. Temperatures outside 50 to 650 °C count as those ends, and without graphite 9 of the 15 precursors didn't decompose below 650 °C. Most of the processes that grew the metal burn the ligands of Ru, Rh or Ir, and none confirms the model's growth from a chloride, or of a silicide or an aluminide. The model also missed our pass mark on published processes for Co, Cu, Ni, Pt, W and four nitrides, with no silicide or aluminide among them. They were listed beforehand, but the model was then changed after runs on closely related cycles, and a few weren't calculated. In rev-vdW-DF2 it grew the metal in 13 of 15 that did (7 if every adsorbate crowds every other, and 4 in RPBE), though two of those were only a Cu precursor's own decomposition. The count stayed at 13 until more of nitrogen's steps were added, which made it 14, but that came after these results had been seen, so the gain is no test. It grew the metal in just 2 of 12 more that had been set aside as poorer tests. It grew a conducting nitride in 2 of 10 that did, and only from 450 °C. Of 28 that gave an oxide, another nitride or nothing, it wrongly grew the conductor in 11 (4 with that crowding), and nothing in 14. With O₂ or O₃ as the only co-reactant, all 12 processes of Co, Cu, Ni and W really gave oxides, but it gave the metal in 7. It was off by a mean 122 K (23% of the absolute temperature; +89 K with its sign) in 11 lowest reported temperatures of growth, most of all on the nitrides, against 79 K for guessing their median. In 11 temperatures of decomposition, many only bounds and none on Cu or Ni, it was off by 264 K (51%; +264 K), or 135 K (26%; +84 K) with graphite, against 66 K. Those figures count as 650 °C the 2 that didn't grow below that, and the 7 that didn't decompose (1 with graphite)."], "members": [{"member": "(CH3)2NNH2", "rev-vdW-DF2": 0.0, "r²SCAN+rVV10": 0.0, "optB88-vdW": 0.0, "RPBE": 0.0}, {"member": "(CH3)3CNH2", "note": "Up to 400 °C the film is etched as WF5 in only some functionals (350 to 400 °C in RPBE), so that may be their error.", "rev-vdW-DF2": 0.0, "r²SCAN+rVV10": 0.0, "optB88-vdW": 0.0, "RPBE": 0.0}, {"member": "Al(CH3)3", "rev-vdW-DF2": 0.0, "r²SCAN+rVV10": 0.0, "optB88-vdW": 0.0, "RPBE": 0.0}, {"member": "AlH3(N(CH3)3)", "note": "No calculated solid limits how fast AlHF2 can leave, so that volatility is assumed. AlF or AlF3 leaves as fast as its vapour pressure in the model allows at 275 to 325 and 400 °C in rev-vdW-DF2; 425 to 650 °C in r²SCAN+rVV10; 250 to 375 and 425 to 525 °C in optB88-vdW; 175 to 250 °C in RPBE. That rate is an upper bound, and the pressure can be several powers of ten off, so any etching, onset or end of growth there is unsure. At 275 to 300 °C in rev-vdW-DF2; 275 to 300 °C in optB88-vdW; 175 to 200 °C in RPBE the cycles don't settle, but swing, and their mean is given. Such swings need the model's uniform layer, and may not be real.", "rev-vdW-DF2": 0.0, "r²SCAN+rVV10": 0.0, "optB88-vdW": 0.0, "RPBE": 0.0}, {"member": "B2H6", "note": "With shared crowding, 0 K. At 350 °C rev-vdW-DF2 favours solid B after B2H6, by 2.73 eV an atom. The model keeps such atoms on top, for another dose to remove, so a real film may be less pure, or that solid.", "rev-vdW-DF2": 150.0, "r²SCAN+rVV10": 125.0, "optB88-vdW": 175.0, "RPBE": 175.0}, {"member": "CH3CH(CH3)OH", "note": "Up to 400 °C the film is etched as WF5 in only some functionals (350 to 400 °C in RPBE), so that may be their error.", "rev-vdW-DF2": 0.0, "r²SCAN+rVV10": 0.0, "optB88-vdW": 0.0, "RPBE": 0.0}, {"member": "CH3CH2I and then H2", "rev-vdW-DF2": 0.0, "r²SCAN+rVV10": 0.0, "optB88-vdW": 0.0, "RPBE": 0.0}, {"member": "CH3CH2OH", "rev-vdW-DF2": 0.0, "r²SCAN+rVV10": 0.0, "optB88-vdW": 0.0, "RPBE": 0.0}, {"member": "CH3OH", "rev-vdW-DF2": 0.0, "r²SCAN+rVV10": 0.0, "optB88-vdW": 0.0, "RPBE": 0.0}, {"member": "H2", "rev-vdW-DF2": 200.0, "r²SCAN+rVV10": 150.0, "optB88-vdW": 175.0, "RPBE": 225.0}, {"member": "H2O", "note": "Near or below the simulated amounts of O*, DFT's layers rebuild the face or react, so their saturation is unsure, and a real face may go on reacting.", "rev-vdW-DF2": 0.0, "r²SCAN+rVV10": 0.0, "optB88-vdW": 0.0, "RPBE": 0.0}, {"member": "HCHO", "note": "Near or below the simulated amounts of O*, DFT's layers rebuild the face or react, so their saturation is unsure, and a real face may go on reacting.", "rev-vdW-DF2": 0.0, "r²SCAN+rVV10": 0.0, "optB88-vdW": 0.0, "RPBE": 0.0}, {"member": "HCOOH", "note": "Near or below the simulated amounts of O*, DFT's layers rebuild the face or react, so their saturation is unsure, and a real face may go on reacting.", "rev-vdW-DF2": 0.0, "r²SCAN+rVV10": 0.0, "optB88-vdW": 0.0, "RPBE": 0.0}, {"member": "HI and then H2", "note": "With shared crowding, 0 K.", "rev-vdW-DF2": 200.0, "r²SCAN+rVV10": 150.0, "optB88-vdW": 200.0, "RPBE": 225.0}, {"member": "N2H4", "note": "With shared crowding, 0 K. At 375 °C rev-vdW-DF2 favours solid W2N after N2H4, by 0.07 eV an atom. The model keeps such atoms on top, for another dose to remove, so a real film may be less pure, or that solid. Up to 400 °C the film is etched as WF5 in only some functionals (350 to 400 °C in RPBE), so that may be their error. Near or below the simulated amounts of NH* and N*, DFT's layers rebuild the face or react, so their saturation is unsure, and a real face may go on reacting.", "rev-vdW-DF2": 75.0, "r²SCAN+rVV10": 25.0, "optB88-vdW": 50.0, "RPBE": 0.0}, {"member": "NH3", "note": "With shared crowding, 0 K. At 375 °C rev-vdW-DF2 favours solid W2N after NH3, by 0.04 eV an atom. The model keeps such atoms on top, for another dose to remove, so a real film may be less pure, or that solid. Up to 400 °C the film is etched as WF5 in only some functionals (350 to 400 °C in RPBE), so that may be their error. Near or below the simulated amounts of NH* and N*, DFT's layers rebuild the face or react, so their saturation is unsure, and a real face may go on reacting.", "rev-vdW-DF2": 75.0, "r²SCAN+rVV10": 25.0, "optB88-vdW": 25.0, "RPBE": 0.0}, {"member": "NH3 and then H2", "note": "With shared crowding, 25 K. At 325 °C rev-vdW-DF2 favours solid W2N after NH3, by 0.07 eV an atom. The model keeps such atoms on top, for another dose to remove, so a real film may be less pure, or that solid. Near or below the simulated amounts of NH* and N*, DFT's layers rebuild the face or react, so their saturation is unsure, and a real face may go on reacting.", "rev-vdW-DF2": 200.0, "r²SCAN+rVV10": 150.0, "optB88-vdW": 175.0, "RPBE": 225.0}, {"member": "Si2H6", "note": "With shared crowding, 0 K. At 275 °C rev-vdW-DF2 favours solid WSi2 after Si2H6, by 0.56 eV an atom. The model keeps such atoms on top, for another dose to remove, so a real film may be less pure, or that solid. ", "rev-vdW-DF2": 300.0, "r²SCAN+rVV10": 250.0, "optB88-vdW": 300.0, "RPBE": 275.0}, {"member": "SiH(CH3)3", "rev-vdW-DF2": 0.0, "r²SCAN+rVV10": 0.0, "optB88-vdW": 0.0, "RPBE": 0.0}, {"member": "SiH4", "note": "With shared crowding, 0 K. At 275 °C rev-vdW-DF2 favours solid WSi2 after SiH4, by 0.74 eV an atom. The model keeps such atoms on top, for another dose to remove, so a real film may be less pure, or that solid. ", "rev-vdW-DF2": 300.0, "r²SCAN+rVV10": 225.0, "optB88-vdW": 300.0, "RPBE": 275.0}, {"member": "Zn(C2H5)2", "note": "Zn leaves as fast as its vapour pressure in the model allows at 50 °C in rev-vdW-DF2; 200 °C in r²SCAN+rVV10. That rate is an upper bound, and the pressure can be several powers of ten off, so any etching, onset or end of growth there is unsure.", "rev-vdW-DF2": 0.0, "r²SCAN+rVV10": 0.0, "optB88-vdW": 0.0, "RPBE": 0.0}, {"member": "chd", "note": "Up to 400 °C the film is etched as WF5 in only some functionals (375 to 400 °C in RPBE), so that may be their error.", "rev-vdW-DF2": 0.0, "r²SCAN+rVV10": 0.0, "optB88-vdW": 0.0, "RPBE": 0.0}], "agreement": {"margin": 25.0, "all methods but RPBE": {"on_each_member's_sign": {"agree": 6, "disagree": 0, "too_close_to_tell": 16}, "on_each_pair's_order": {"agree": 104, "disagree": 0, "too_close_to_tell": 127}}, "all methods": {"on_each_member's_sign": {"agree": 6, "disagree": 0, "too_close_to_tell": 16}, "on_each_pair's_order": {"agree": 104, "disagree": 0, "too_close_to_tell": 127}}, "r²SCAN+rVV10 against rev-vdW-DF2": {"on_each_member's_sign": {"agree": 6, "disagree": 0, "too_close_to_tell": 16}, "on_each_pair's_order": {"agree": 104, "disagree": 0, "too_close_to_tell": 127}, "mean_difference": -18.2, "mean_absolute_difference_as_percent_of_the_mean_size": 26.7, "mean_absolute_difference_in_changes_between_members_as_percent_of_their_mean_size": 24.9}, "optB88-vdW against rev-vdW-DF2": {"on_each_member's_sign": {"agree": 7, "disagree": 0, "too_close_to_tell": 15}, "on_each_pair's_order": {"agree": 118, "disagree": 0, "too_close_to_tell": 113}, "mean_difference": -4.55, "mean_absolute_difference_as_percent_of_the_mean_size": 10.0, "mean_absolute_difference_in_changes_between_members_as_percent_of_their_mean_size": 11.9}, "RPBE against rev-vdW-DF2": {"on_each_member's_sign": {"agree": 6, "disagree": 0, "too_close_to_tell": 16}, "on_each_pair's_order": {"agree": 107, "disagree": 0, "too_close_to_tell": 124}, "mean_difference": -4.55, "mean_absolute_difference_as_percent_of_the_mean_size": 20.0, "mean_absolute_difference_in_changes_between_members_as_percent_of_their_mean_size": 23.5}}}]}